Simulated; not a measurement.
{"material": "I4/m CsAgO(110) on P-4m2 Ga₂AsP(100) [zincblende (110)]", "family": "junctions of semiconductors and insulators", "design": {"substrate": "Ga2AsP", "film": "CsAgO", "fit": 1}, "method": "One abrupt interface between two stoichiometric slabs in vacuum, at 0 K, with the film strained to the substrate. Indices are on the axes of each space group's standard setting. Each crystal was relaxed beforehand in r²SCAN+rVV10 in VASP. The learned potential PET-MAD ranked its faces and endings, and with D3 chose the arrangement, and but for magnetic metals and some other magnets set the film's thinning and inner displacements and each slab's far face, which DFT holds as they are. r²SCAN+rVV10 in our DFT code (PAW, 480 eV, dipole correction) relaxed up to 6 Å on each side of the interface, and the same atoms of each slab alone, for up to three pairs of endings. The values are those of the pair with the highest work of separation less the cost of its two cuts, which is the potential's less what the bare slabs gain in DFT. Band edges are those of the unstrained bulk crystals in HSE06, plus any spin–orbit shift from r²SCAN in VASP, lined up by the atoms' potentials in each slab's middle, and followed to the interface along any field there.", "check_against_measurements": {"summary": "The valence offsets were compared with published measurements on 103 pairs, whatever face was measured, and the conduction offsets on 40, many of them derived from measured gaps. They were 0.91 and 0.93 eV off (root mean square). Half of the valence offsets were within 0.38 eV, but 19 missed by over 1 eV, and the worst by 3.9 eV. Sorted afterwards, those with a face that is said to be made neutral by a partly filled plane, or with a warning of a field, did no better than predicting no change, and those with a gap of over 6 eV were about 1.2 eV off. The work and the dipole are unchecked. About a fifth of the library was added after this comparison: most of its magnets, ordered alloys and semimetals, every crystal of over 24 atoms, and those with Pr, Nd or a noble gas.", "properties": {"valence offset": {"bar": "missed, with a mean error in a change of 0.92 eV, against a bar of 0.35 and 1.76 for predicting no change", "least_change_taken_as_resolved": "0.95 eV"}, "conduction offset": {"bar": "missed, with a mean error in a change of 0.70 eV, against a bar of 0.35 and 1.42 for predicting no change", "least_change_taken_as_resolved": "0.95 eV"}}}, "known_limit": "Our DFT code often warns that a k-mesh, which is shifted off Γ, lacks the crystal's symmetry. For 107 bulk crystals with that warning, the HSE06 gaps were within 0.1 eV of VASP's. Its effect on the slabs is untested.", "warnings": ["Under this face, Ga₂AsP's ordered cell has planes with unlike shares of As and P, where a random alloy's are alike. So its bare levels and the values belong to this ordering and ending, and needn't be the alloy's.", "Ga₂AsP is a small ordered cell, which stands for a crystal whose mixed atoms are usually disordered. Its gap and band edges may differ from a random one's by a few tenths of an eV.", "Nothing tests how far the two crystals would react in time, or whether this interface could be grown. Other faces, endings or oxygen contents can give very different values."], "substrate": {"formula": "Ga2AsP", "space_group": "P-4m2", "lattice_lengths_A": [3.912, 3.912, 5.561], "face": "(100)", "cells_in_the_ending": 1, "outer_planes_before_relaxing": "GaP, GaAs at 2.0 Å", "on_the_relaxed_bare_face": "each element's outermost atom lies at a depth of 0.0 Å for P, 0.5 Å for Ga and 2.1 Å for As", "hse06_gap_eV": 1.76, "r2scan_rvv10_gap_without_spin_orbit_coupling_eV": 1.45, "spin_orbit_coupling_included": true, "bare_ionisation_energy_eV": 5.4, "bare_electron_affinity_eV": 3.64}, "film": {"formula": "CsAgO", "space_group": "I4/m", "lattice_lengths_A": [10.12, 10.12, 6.149], "face": "(110)", "cells_in_the_ending": 1, "outer_planes_before_relaxing": "Cs₂AgO₂, Ag₂ at 2.2 Å", "on_the_relaxed_bare_face": "each element's outermost atom lies at a depth of 0.0 Å for Cs, 0.3 Å for Ag and 0.3 Å for O", "note": "The lattice lengths are the unstrained crystal's, and the bare levels the strained film's.", "hse06_gap_eV": 2.73, "r2scan_rvv10_gap_without_spin_orbit_coupling_eV": 1.8, "spin_orbit_coupling_included": true, "bare_ionisation_energy_eV": 3.69, "bare_electron_affinity_eV": 0.96}, "fit": "2 cells of CsAgO(110) on 4 of Ga₂AsP(100), with [1-1-1] along [010], in 87.0 Å² and 168 atoms; the film is strained by +3.9% and −4.9% in the plane and +0.6% along its normal", "values": {"valence_offset_eV": -0.23, "conduction_offset_eV": 0.74, "work_of_separation_J_per_m2": 0.36, "shortest_distance_across_A": 2.77, "interface_dipole_eV": -1.94, "alignment": "straddling (type I), with the lower conduction edge in Ga₂AsP and the higher valence edge in Ga₂AsP"}, "standard_errors": {}, "definitions": {"valence_offset_eV": "The film's valence edge less the substrate's.", "conduction_offset_eV": "The film's conduction edge less the substrate's.", "work_of_separation_J_per_m2": "The energy to part the interface into two relaxed slabs, with the film still strained.", "shortest_distance_across_A": "The shortest distance between an atom of the substrate and one of the film.", "interface_dipole_eV": "How far joining raises the film's levels against the substrate's, from where a common vacuum level puts them."}, "search": ["the learned potential PET-MAD, with D3's dispersion, relaxed 32 placings of 2 pairs of endings, and has a work of separation of 0.39 J/m² for this one", "Ga₂AsP ends, before relaxing and in one cell of its face, in GaP, GaAs at 2.0 Å", "CsAgO ends, before relaxing and in one cell of its face, in Cs₂AgO₂, Ag₂ at 2.2 Å", "Ga₂AsP's indices are on its ordered cell's axes, and its (100) is the (110) face of its parent zincblende"], "other_endings": ["in the same DFT with Ga₂AsP ending in GaAs, GaP at 2.0 Å, which ranks 0.09 J/m² behind: valence offset +0.55 eV, conduction offset +1.53 eV, dipole −1.14 eV and work of separation 0.26 J/m², with a bare ionisation energy of 5.38 eV for Ga₂AsP and Cs–As nearest across (its joined cell's furthest atom, of Ga, moved 0.63 Å)"], "bonding": "shortest distance across 2.77 Å (Ag–Ga, the film's atom first); contacts within 1.17 times their covalent radii and 0.7 Å of both atoms' shortest: Ag–Ga 1.1 per nm² at 2.77 Å, Cs–P 4.6 per nm² at 3.35–3.55 Å, Cs–Ga 3.4 per nm² at 3.83–3.91 Å", "structure": {"cell_A": [[-7.824, 0.0, 0.0], [-3.912, -11.122, 0.0], [0.0, 0.0, 57.6]], "symbols": "Ga As Ga P Ga As Ga P Ga As Ga P Ga As Ga P Ga As Ga P Ga As Ga P Ga As Ga P Ga As Ga P Ga As Ga P Ga As Ga P Ga As Ga P Ga As Ga P Ga As Ga P Ga As Ga P Ga As Ga P Ga As Ga P Ga As Ga P Ga As Ga P Ga As Ga P Ga As Ga P Ga As Ga P Ga As Ga P Ga As Ga P Ga As Ga P Cs Cs O Ag O Ag Ag O Ag O Cs Cs Cs Cs O Ag O Ag Ag O Ag O Cs Cs Cs Cs O Ag O Ag Ag O Ag O Cs Cs Cs Cs O Ag O Ag Ag O Ag O Cs Cs Cs Cs O Ag O Ag Ag O Ag O Cs Cs Cs Cs O Ag O Ag Ag O Ag O Cs Cs", "substrate_atoms": 96, "positions_from_the_learned_potential_A": [[-5.87, -1.01, 7.61], [-7.82, -5.39, 6.88], [-7.82, -4.13, 9.0], [-5.86, -2.78, 9.15], [-5.86, -1.41, 11.1], [-7.82, -5.52, 11.04], [-7.82, -4.12, 13.02], [-5.87, -2.78, 13.02], [-5.87, -1.44, 14.98], [-7.82, -5.56, 14.98], [-7.82, -4.12, 16.94], [-5.87, -2.78, 16.94], [-5.87, -1.44, 18.89], [-7.82, -5.56, 18.89], [-7.82, -4.12, 20.85], [-5.87, -2.78, 20.85], [-5.87, -1.44, 22.81], [-7.82, -5.56, 22.81], [-7.82, -4.13, 24.75], [-5.86, -2.8, 24.74], [-5.89, -1.5, 26.71], [-7.82, -5.6, 26.73], [-7.92, -3.74, 28.23], [-5.98, -2.63, 28.78], [-1.96, -1.01, 7.61], [-3.91, -5.39, 6.88], [-3.91, -4.13, 9.0], [-1.95, -2.78, 9.15], [-1.95, -1.41, 11.1], [-3.91, -5.52, 11.04], [-3.91, -4.12, 13.02], [-1.96, -2.78, 13.02], [-1.96, -1.44, 14.98], [-3.91, -5.56, 14.98], [-3.91, -4.12, 16.94], [-1.96, -2.78, 16.94], [-1.96, -1.44, 18.89], [-3.91, -5.56, 18.89], [-3.91, -4.12, 20.85], [-1.96, -2.78, 20.85], [-1.96, -1.44, 22.81], [-3.91, -5.56, 22.81], [-3.91, -4.15, 24.79], [-1.96, -2.8, 24.74], [-1.99, -1.46, 26.69], [-3.91, -5.53, 26.84], [-3.97, -3.85, 28.63], [-2.02, -2.58, 28.76], [-5.87, -6.57, 7.61], [-7.82, -10.95, 6.88], [-7.82, -9.69, 9.0], [-5.86, -8.34, 9.15], [-5.86, -6.97, 11.1], [-7.82, -11.08, 11.04], [-7.82, -9.68, 13.02], [-5.87, -8.34, 13.02], [-5.87, -7.0, 14.98], [-3.91, 0.0, 14.98], [-7.82, -9.68, 16.94], [-5.87, -8.34, 16.94], [-5.87, -7.0, 18.89], [-3.91, 0.0, 18.89], [-7.82, -9.68, 20.85], [-5.87, -8.34, 20.85], [-5.87, -7.0, 22.81], [-3.91, 0.0, 22.81], [-7.84, -9.68, 24.75], [-5.87, -8.32, 24.77], [-5.82, -7.01, 26.76], [-3.94, -0.04, 26.71], [-7.73, -9.35, 28.26], [-5.77, -8.26, 28.81], [-9.78, -6.57, 7.61], [-3.91, -10.95, 6.88], [-3.91, -9.69, 9.0], [-9.78, -8.34, 9.15], [-9.78, -6.97, 11.1], [-3.91, -11.08, 11.04], [-3.91, -9.68, 13.02], [-9.78, -8.34, 13.02], [-9.78, -7.0, 14.98], [0.0, 0.0, 14.98], [-3.91, -9.68, 16.94], [-9.78, -8.34, 16.94], [-9.78, -7.0, 18.89], [0.0, 0.0, 18.89], [-3.91, -9.68, 20.85], [-9.78, -8.34, 20.85], [-9.78, -7.0, 22.81], [0.0, 0.0, 22.81], [-3.92, -9.68, 24.74], [-9.8, -8.33, 24.75], [-9.81, -6.99, 26.7], [-7.83, -0.05, 26.69], [-3.84, -9.42, 28.29], [-9.71, -8.24, 28.72], [-4.93, -0.45, 50.72], [-8.3, -2.31, 50.7], [-5.57, -3.34, 50.29], [-5.64, -9.72, 50.3], [-3.74, -10.53, 50.28], [-5.59, -3.36, 48.25], [-3.72, -10.51, 48.24], [-5.57, -3.38, 46.2], [-3.68, -4.16, 46.18], [-3.73, -10.49, 46.19], [-4.82, -0.51, 46.05], [-8.4, -2.23, 46.04], [-5.8, -3.28, 43.24], [-11.32, -10.57, 43.23], [-4.59, -0.6, 43.1], [-2.69, -1.37, 43.11], [-0.79, -2.14, 43.08], [-4.61, -0.59, 41.05], [-0.78, -2.15, 41.03], [-4.6, -0.6, 39.0], [-2.7, -1.38, 38.98], [-0.8, -2.15, 38.99], [-5.8, -3.29, 38.85], [-11.33, -10.58, 38.84], [-4.82, -0.5, 36.04], [-8.39, -2.23, 36.03], [-5.57, -3.38, 35.9], [-5.64, -9.71, 35.96], [-3.75, -10.48, 35.91], [-5.53, -3.4, 33.84], [-3.8, -10.46, 33.86], [-5.61, -3.37, 31.82], [-3.75, -4.12, 31.54], [-3.82, -10.4, 31.82], [-4.98, -0.35, 31.3], [-8.29, -2.18, 31.78], [-6.88, -6.01, 50.72], [-10.26, -7.87, 50.7], [-7.52, -8.9, 50.29], [-3.68, -4.16, 50.3], [-1.79, -4.97, 50.28], [-7.54, -8.92, 48.25], [-1.76, -4.95, 48.24], [-7.53, -8.94, 46.2], [-5.63, -9.72, 46.18], [-1.77, -4.93, 46.19], [-6.78, -6.07, 46.05], [-10.35, -7.8, 46.04], [-7.76, -8.85, 43.24], [-9.37, -5.01, 43.23], [-6.55, -6.16, 43.1], [-4.65, -6.93, 43.11], [-2.75, -7.7, 43.08], [-6.56, -6.15, 41.05], [-2.74, -7.71, 41.03], [-6.55, -6.16, 39.0], [-4.66, -6.94, 38.98], [-2.75, -7.71, 38.99], [-7.76, -8.85, 38.85], [-9.37, -5.01, 38.84], [-6.78, -6.06, 36.04], [-10.35, -7.79, 36.03], [-7.54, -8.94, 35.96], [-3.68, -4.14, 35.93], [-1.79, -4.91, 35.85], [-7.55, -8.9, 33.91], [-1.86, -4.84, 33.8], [-7.63, -8.83, 31.9], [-5.72, -9.61, 31.74], [-1.86, -4.83, 31.75], [-7.08, -5.97, 31.16], [-10.44, -7.72, 31.95]], "relaxed_positions_A": [[-5.87, -1.01, 7.61], [-7.82, -5.39, 6.88], [-7.82, -4.13, 9.0], [-5.86, -2.78, 9.15], [-5.86, -1.41, 11.1], [-7.82, -5.52, 11.04], [-7.82, -4.12, 13.02], [-5.87, -2.78, 13.02], [-5.87, -1.44, 14.98], [-7.82, -5.56, 14.98], [-7.82, -4.12, 16.94], [-5.87, -2.78, 16.94], [-5.87, -1.44, 18.89], [-7.82, -5.56, 18.89], [-7.82, -4.12, 20.85], [-5.87, -2.78, 20.85], [-5.87, -1.44, 22.81], [-7.82, -5.56, 22.81], [-7.81, -4.13, 24.76], [-5.86, -2.79, 24.75], [-5.88, -1.5, 26.73], [-7.82, -5.6, 26.75], [-7.91, -3.73, 28.26], [-5.97, -2.61, 28.8], [-1.96, -1.01, 7.61], [-3.91, -5.39, 6.88], [-3.91, -4.13, 9.0], [-1.95, -2.78, 9.15], [-1.95, -1.41, 11.1], [-3.91, -5.52, 11.04], [-3.91, -4.12, 13.02], [-1.96, -2.78, 13.02], [-1.96, -1.44, 14.98], [-3.91, -5.56, 14.98], [-3.91, -4.12, 16.94], [-1.96, -2.78, 16.94], [-1.96, -1.44, 18.89], [-3.91, -5.56, 18.89], [-3.91, -4.12, 20.85], [-1.96, -2.78, 20.85], [-1.96, -1.44, 22.81], [-3.91, -5.56, 22.81], [-3.91, -4.15, 24.81], [-1.95, -2.79, 24.75], [-1.98, -1.46, 26.71], [-3.91, -5.51, 26.86], [-3.97, -3.86, 28.73], [-2.01, -2.56, 28.77], [-5.87, -6.57, 7.61], [-7.82, -10.95, 6.88], [-7.82, -9.69, 9.0], [-5.86, -8.34, 9.15], [-5.86, -6.97, 11.1], [-7.82, -11.08, 11.04], [-7.82, -9.68, 13.02], [-5.87, -8.34, 13.02], [-5.87, -7.0, 14.98], [-3.91, 0.0, 14.98], [-7.82, -9.68, 16.94], [-5.87, -8.34, 16.94], [-5.87, -7.0, 18.89], [-3.91, 0.0, 18.89], [-7.82, -9.68, 20.85], [-5.87, -8.34, 20.85], [-5.87, -7.0, 22.81], [-3.91, 0.0, 22.81], [-7.83, -9.67, 24.76], [-5.87, -8.32, 24.77], [-5.81, -7.01, 26.77], [-3.93, -0.03, 26.72], [-7.73, -9.34, 28.3], [-5.77, -8.23, 28.82], [-9.78, -6.57, 7.61], [-3.91, -10.95, 6.88], [-3.91, -9.69, 9.0], [-9.78, -8.34, 9.15], [-9.78, -6.97, 11.1], [-3.91, -11.08, 11.04], [-3.91, -9.68, 13.02], [-9.78, -8.34, 13.02], [-9.78, -7.0, 14.98], [0.0, 0.0, 14.98], [-3.91, -9.68, 16.94], [-9.78, -8.34, 16.94], [-9.78, -7.0, 18.89], [0.0, 0.0, 18.89], [-3.91, -9.68, 20.85], [-9.78, -8.34, 20.85], [-9.78, -7.0, 22.81], [0.0, 0.0, 22.81], [-3.92, -9.67, 24.76], [-9.79, -8.32, 24.76], [-9.81, -6.99, 26.74], [-7.82, -0.04, 26.7], [-3.84, -9.43, 28.35], [-9.71, -8.23, 28.75], [-4.93, -0.43, 50.66], [-8.31, -2.29, 50.64], [-5.57, -3.32, 50.23], [-5.64, -9.7, 50.24], [-3.75, -10.51, 50.21], [-5.59, -3.34, 48.19], [-3.73, -10.49, 48.18], [-5.58, -3.36, 46.14], [-3.68, -4.14, 46.12], [-3.74, -10.47, 46.13], [-4.83, -0.49, 45.99], [-8.4, -2.21, 45.98], [-5.81, -3.26, 43.18], [-11.33, -10.55, 43.17], [-4.6, -0.58, 43.03], [-2.7, -1.35, 43.05], [-0.8, -2.12, 43.02], [-4.61, -0.57, 40.99], [-0.78, -2.13, 40.97], [-4.6, -0.58, 38.94], [-2.7, -1.36, 38.92], [-0.8, -2.13, 38.93], [-5.81, -3.27, 38.79], [-11.34, -10.56, 38.78], [-4.83, -0.48, 35.98], [-8.4, -2.21, 35.97], [-5.56, -3.35, 35.82], [-5.64, -9.69, 35.89], [-3.75, -10.48, 35.82], [-5.52, -3.42, 33.77], [-3.81, -10.44, 33.77], [-5.62, -3.44, 31.75], [-3.76, -4.16, 31.48], [-3.82, -10.41, 31.72], [-4.99, -0.35, 31.36], [-8.27, -2.17, 31.79], [-6.89, -5.99, 50.66], [-10.27, -7.85, 50.64], [-7.53, -8.88, 50.23], [-3.68, -4.14, 50.24], [-1.79, -4.95, 50.21], [-7.55, -8.9, 48.19], [-1.77, -4.93, 48.18], [-7.54, -8.92, 46.14], [-5.64, -9.7, 46.12], [-1.78, -4.91, 46.13], [-6.79, -6.05, 45.99], [-10.36, -7.78, 45.98], [-7.76, -8.83, 43.18], [-9.37, -4.99, 43.17], [-6.55, -6.14, 43.03], [-4.65, -6.91, 43.05], [-2.75, -7.68, 43.02], [-6.57, -6.13, 40.99], [-2.74, -7.69, 40.97], [-6.56, -6.14, 38.94], [-4.66, -6.92, 38.92], [-2.76, -7.69, 38.93], [-7.76, -8.83, 38.79], [-9.38, -4.99, 38.78], [-6.79, -6.04, 35.98], [-10.35, -7.77, 35.97], [-7.53, -8.9, 35.91], [-3.67, -4.13, 35.84], [-1.78, -4.9, 35.75], [-7.56, -8.9, 33.86], [-1.87, -4.83, 33.7], [-7.65, -8.87, 31.83], [-5.73, -9.65, 31.72], [-1.86, -4.83, 31.65], [-7.1, -6.02, 31.22], [-10.48, -7.72, 31.96]], "largest_force_eV_per_A": 0.014}, "run_times": ["structure search with the learned potential PET-MAD and D3 (168 atoms): 244 s on 16 vCPUs (Intel Xeon).", "r²SCAN+rVV10 potentials and edges of a bulk crystal in our DFT code, 2 runs (4 to 12 atoms): 7 to 8 s each on 16 vCPUs (AMD EPYC, Intel Xeon).", "HSE06 band edges of a bulk crystal in our DFT code, 2 runs (4 to 12 atoms): 6 to 19 s each on 16 vCPUs (AMD EPYC).", "r²SCAN+rVV10 relaxation of a slab in our DFT code, 5 runs (72 to 168 atoms): 39 to 990 s each on 16 vCPUs (AMD EPYC, Intel Xeon).", "r²SCAN+rVV10 single point of a slab in our DFT code, 5 runs (72 to 168 atoms): 61 to 638 s each on 16 vCPUs (AMD EPYC, Intel Xeon)."]}